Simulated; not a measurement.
{"film": "amorphous In–Ga–Zn oxide (In:Ga:Zn = 1:4:1)", "defect": "an oxygen vacancy", "series": "Oxygen vacancies in amorphous In–Ga–Zn oxide (In:Ga:Zn = 1:4:1), from site to site", "method": "Plane-wave PAW DFT in our DFT code, at the one k-point (¼, ¼, ¼) and at the film's own fixed lattice. r²SCAN found the structures, with the middle of a smooth cutoff at 330 eV in the searches and then at 540 eV. HSE06, DD-PBE0 and HISS are single points at those structures, at 510 eV. DD-PBE0 has 1/ε∞ = 0.294 of exact exchange, by the film's calculated ε∞, and HISS is a double range-separated hybrid. An even number of electrons was relaxed without spin, and then tested for a lower magnetic state in r²SCAN, but in the hybrids only at saddles with a narrow gap. \"HSE06, relaxed\" is no single point, but has each structure converged again in HSE06. At each charge DFT relaxed starting structures about the site, and for a full shell that stayed there a learned potential proposed more. The lowest form at the site was taken, which needn't be the lowest in the cell. Where hops were searched, it then settled, step by step, into any lower minimum that it reaches with its electrons kept, either over less than 0.2 eV or, if that minimum is no hop away, by a way no higher than its lowest hop. Values are for the settled form unless they say otherwise. A vacancy lies at that O site of the perfect film which is left over when all O are matched to those by the least movement, so it can move while trapped electrons stay on some of the same metals. An ionised one often settles at another site, and its main level then includes that move. Annealing, which wasn't done, would let an ionised one find lower sites and the glass close up further about it, and so raise its levels. A hop moves an O or H by over 1.5 Å to another site, or changes what an H is bonded to. It keeps any trapped electrons at every minimum and saddle on its way, and in r²SCAN has a barrier back of at least 0.15 eV. Its barrier is r²SCAN's highest saddle over the start, with no zero-point energy or correction for images. Where it has several, those within 0.1 eV of that one were tested too, and some lower ones, as where its prefactor is large. Its rate adds the waiting time over any of them that lengthens the wait by a quarter or more in some method. An untested one may still be the slowest. A rate is along that one way, and counts no time in any minimum but the start. A hop's end may fall further. A single hop may be undone, so these aren't the activation energies of diffusion. Climbing-image nudged elastic bands (NEBs) ran towards the likeliest neighbouring minima. A saddle was sought at each hump, and any that converged was relaxed down both sides, until saddles, or NEBs with no hump, joined the two ends, or a few rounds had run. The lowest hops found are given, with each sort of end in turn. Rates are from harmonic transition-state theory with quantum modes and no thermal expansion, times Skodje and Truhlar's tunnelling factor for a parabolic barrier. A prefactor is one saddle's rate divided by exp(−barrier/kT), so it includes the zero-point energy, which the barrier leaves out. Every method's rate has r²SCAN's prefactor, in which any other mode within 15 cm⁻¹ of zero counts as 15. The modes are the whole cell's, at the lower cutoff. Structures and charges are r²SCAN's. In, Ga and Zn count as bonded to O within 2.65, 2.35 and 2.5 Å, and to H within 2.45, 2.2 and 2.25. A bond to O is broken or made if it passes that by 0.15 Å on both sides. Coordinates are in Å from the O, the vacant site, the H or the middle of two H.", "film's_making": "The film is modelled by 8 cubic, periodic and stoichiometric cells of 174 atoms, with no surface and no hydrogen of their own. A learned potential cooled each from a melt, at 10 K/ps from 1,900 to 700 K, at no pressure. r²SCAN relaxed the cells to zero pressure, though a cube keeps a shear stress of about 1 GPa, and aged them: it put a vacancy (neutral, and +2) or a proton at each O, or a hydride beside each metal atom, relaxed, undid that and relaxed again, and kept any form that was over 0.04 eV lower with no O–O or metal–metal bond. A wider search can still find lower ones. A sputtered or ALD film isn't made so, and its structure may differ.", "known_errors": "At 34 sites r²SCAN's search was repeated with twice the effort and another seed. Of their 50 lowest barriers, 37 stayed within 0.05 eV. The rest moved by a median of 24%, and three several-fold, mostly as the defect began in another form. At the full cutoff and with opposite finite differences, 12 hops' r²SCAN prefactors moved by 0.08 of a decade (root mean square; 20%), but the harmonic approximation itself wasn't tested. Converged again in cells eight times as large, in r²SCAN at the lower cutoff, 61 barriers moved by 0.10 eV (root mean square; 12% of their mean), and most where the defect rearranges the film widely. Nine more had saddles whose filled level lay over r²SCAN's conduction edge or within 0.3 eV of it, and at least four of those ionised. Even with their electrons kept at the defect, the nine fell by 25% on average (17% in HSE06 at those structures), and two by over 75%. At the same structures, 31 r²SCAN barriers differed in VASP by 0.05 eV (root mean square; 6%). Against the RPA at the same structures, 36 barriers of defects with H were on average 12% lower in r²SCAN, and 7 to 8% in HSE06 and DD-PBE0, while HISS's scattered by 12%. For 24 of bare vacancies, the root mean square difference was 5% in HSE06 and DD-PBE0, 10% in r²SCAN and 14% in HISS. ", "lab_check": "We found no measured barrier or rate that is known to be this defect's, so these values are unchecked. Models of films' anneals and transistors' drift that were built on like calculations have missed their tests against measurements.", "cell": {"atoms": "In12 Ga48 Zn12 O102", "side_Å": 12.95, "film's_density_g/cm³": 5.53}, "site": "cell 3, site 72 (Ga3), an O that was chosen at random, apart from its cell's others", "charges": [{"charge": "+2", "start": {"vacant_O_site_in_the_perfect_film,_which_isn't_the_chosen_one": {"its_metals_(and_how_many_O_each_has)": "Ga at 1.81 Å (4 O), Ga at 1.86 Å (5 O), Zn at 1.98 Å (4 O)", "Bader_charge_e": -1.31, "electron's_potential_energy_over_the_mean_at_O_eV": 0.07}}, "search": "21 relaxations at neighbouring places, 62 NEBs and 77 saddles", "hops": [{"hop": "the vacancy moves", "saddles_on_the_way": 3, "at_the_highest": "a rearrangement on the way", "film's_change": {"furthest_move": "O by 2.18 Å", "move_over_0.5_Å": "7 O, 2 Ga and 1 In", "bonds_broken": "2 In–O, 4 Ga–O and 1 Zn–O", "bonds_made": "3 In–O, 4 Ga–O and 1 Zn–O"}, "saddle": {"its_unstable_mode_moves_most": "Ga", "moving_O's_metals": "Ga at 1.85 Å (4 O), Ga at 1.89 Å (5 O), Ga at 2.28 Å (6 O)", "atoms_within_3.5_Å_of_the_moving_O_xyz": "O 0.00 0.00 0.00; Ga -0.80 1.15 -1.21; Ga -0.18 -0.09 1.88; Ga -0.96 -1.74 -1.11; O 0.45 -2.51 -0.07; O -1.76 -0.26 -2.05; O 1.67 -0.62 2.06; O 0.70 2.26 -1.35; Ga 2.64 0.19 0.83; O -2.07 0.03 1.89; Ga 1.94 -2.02 -1.07; O -2.09 2.31 -0.64; O -2.35 -2.25 0.18; O 0.85 -1.89 -2.56; O 3.20 -0.80 -0.49; O 0.22 1.45 3.03", "imaginary_wavenumber_cm⁻¹": 108}, "end": {"metals_about_the_emptied_site": "Ga3"}, "end_over_the_start_eV": {"r²SCAN": 0.7, "HSE06": 0.78, "DD-PBE0": 0.81, "HISS": 0.88, "HSE06, relaxed": 0.78}, "barrier_eV": {"r²SCAN": 0.89, "HSE06": 0.84, "DD-PBE0": 0.8, "HISS": 0.71, "HSE06, relaxed": 0.81}, "barrier's_range_across_methods": {"eV": 0.18, "percent_of_their_mean": 22}, "zero-point_change_eV": 0.02, "other_saddles_that_slow_it": [{"over_r²SCAN's_highest_eV": {"r²SCAN": 0.0, "HSE06": 0.16, "DD-PBE0": 0.24, "HISS": 0.42}, "imaginary_wavenumber_cm⁻¹": 125, "zero-point_change_eV": -0.05, "prefactor_THz": {"100 °C": 220.0, "250 °C": 200.0, "400 °C": 190.0}}, {"over_r²SCAN's_highest_eV": {"r²SCAN": -0.08, "HSE06": 0.12, "DD-PBE0": 0.23, "HISS": 0.51}, "imaginary_wavenumber_cm⁻¹": 70, "zero-point_change_eV": -0.09, "prefactor_THz": {"100 °C": 3000.0, "250 °C": 2100.0, "400 °C": 1900.0}}], "rates": {"100 °C": {"prefactor_THz": 110.0, "log10_of_the_rate_per_second": {"r²SCAN": 1.8, "HSE06": 0.8, "DD-PBE0": 0.3, "HISS": -1.3, "HSE06, relaxed": 1.2}, "range_in_decades": 3.1}, "250 °C": {"prefactor_THz": 150.0, "log10_of_the_rate_per_second": {"r²SCAN": 5.3, "HSE06": 4.6, "DD-PBE0": 4.2, "HISS": 3.2, "HSE06, relaxed": 4.9}, "range_in_decades": 2.2}, "400 °C": {"prefactor_THz": 170.0, "log10_of_the_rate_per_second": {"r²SCAN": 7.3, "HSE06": 6.7, "DD-PBE0": 6.4, "HISS": 5.6, "HSE06, relaxed": 7.0}, "range_in_decades": 1.6}}, "notes": ["Its rates count the other saddles given too, while the barrier and the prefactor beside them are those of r²SCAN's highest alone. A height over it is from single points at both saddles, as the search left them, with spin tested only at a narrow gap. Relaxed HSE06 takes HSE06's."]}, {"hop": "the vacancy moves", "saddles_on_the_way": 2, "film's_change": {"furthest_move": "O by 2.01 Å", "move_over_0.5_Å": "2 O and 2 Ga", "bonds_broken": "4 Ga–O", "bonds_made": "4 Ga–O"}, "saddle": {"its_unstable_mode_moves_most": "O", "moving_O's_metals": "Ga at 1.78 Å (4 O), Zn at 1.83 Å (4 O)", "atoms_within_3.5_Å_of_the_moving_O_xyz": "O 0.00 0.00 0.00; Ga -1.02 -1.13 0.93; Zn 1.73 -0.42 -0.43; Ga 0.60 0.91 2.34; O 0.42 -1.04 2.39; O -2.23 -0.03 1.72; O 1.38 0.05 -2.48; O -0.11 2.44 1.53; Ga -0.32 -0.66 -2.98; O -0.11 -2.43 -2.19; O -1.98 -2.70 0.43; O -0.17 3.15 -1.46; O 2.61 -2.20 -0.67", "imaginary_wavenumber_cm⁻¹": 150}, "end": {"metals_about_the_emptied_site": "Ga3"}, "end_over_the_start_eV": {"r²SCAN": 0.72, "HSE06": 0.8, "DD-PBE0": 0.85, "HISS": 0.95, "HSE06, relaxed": 0.79}, "barrier_eV": {"r²SCAN": 1.37, "HSE06": 1.43, "DD-PBE0": 1.46, "HISS": 1.5, "HSE06, relaxed": 1.42}, "barrier's_range_across_methods": {"eV": 0.13, "percent_of_their_mean": 9}, "zero-point_change_eV": -0.02, "rates": {"100 °C": {"prefactor_THz": 61.0, "log10_of_the_rate_per_second": {"r²SCAN": -4.7, "HSE06": -5.5, "DD-PBE0": -6.0, "HISS": -6.5, "HSE06, relaxed": -5.4}, "range_in_decades": 1.8}, "250 °C": {"prefactor_THz": 64.0, "log10_of_the_rate_per_second": {"r²SCAN": 0.6, "HSE06": 0.1, "DD-PBE0": -0.3, "HISS": -0.7, "HSE06, relaxed": 0.1}, "range_in_decades": 1.3}, "400 °C": {"prefactor_THz": 65.0, "log10_of_the_rate_per_second": {"r²SCAN": 3.6, "HSE06": 3.1, "DD-PBE0": 2.9, "HISS": 2.6, "HSE06, relaxed": 3.2}, "range_in_decades": 1.0}}}, {"hop": "the vacancy moves", "saddles_on_the_way": 1, "film's_change": {"furthest_move": "O by 1.67 Å", "move_over_0.5_Å": "6 O and 3 Ga", "bonds_broken": "3 Ga–O", "bonds_made": "3 Ga–O and 1 Zn–O"}, "saddle": {"its_unstable_mode_moves_most": "O", "moving_O's_metals": "Ga at 1.79 Å (4 O), Zn at 1.80 Å (4 O)", "atoms_within_3.5_Å_of_the_moving_O_xyz": "O 0.00 0.00 0.00; Ga -1.36 -1.09 0.40; Zn 1.63 -0.37 -0.68; O -2.50 0.12 1.15; Ga 0.37 1.20 2.47; O -0.39 2.44 1.30; O -0.54 -2.39 1.46; O 1.03 0.14 -2.87; Ga -0.71 -0.45 -3.10; O 3.20 0.58 -1.16; O -2.32 -2.54 -0.38; O 2.53 -2.05 -1.27", "imaginary_wavenumber_cm⁻¹": 165}, "end": {"metals_about_the_emptied_site": "Ga2Zn"}, "end_over_the_start_eV": {"r²SCAN": 0.1, "HSE06": 0.11, "DD-PBE0": 0.13, "HISS": 0.18, "HSE06, relaxed": 0.11}, "barrier_eV": {"r²SCAN": 1.56, "HSE06": 1.6, "DD-PBE0": 1.63, "HISS": 1.72, "HSE06, relaxed": 1.6}, "barrier's_range_across_methods": {"eV": 0.16, "percent_of_their_mean": 10}, "zero-point_change_eV": -0.01, "rates": {"100 °C": {"prefactor_THz": 12.0, "log10_of_the_rate_per_second": {"r²SCAN": -7.9, "HSE06": -8.5, "DD-PBE0": -8.9, "HISS": -10.1, "HSE06, relaxed": -8.5}, "range_in_decades": 2.2}, "250 °C": {"prefactor_THz": 12.0, "log10_of_the_rate_per_second": {"r²SCAN": -1.9, "HSE06": -2.3, "DD-PBE0": -2.6, "HISS": -3.5, "HSE06, relaxed": -2.3}, "range_in_decades": 1.6}, "400 °C": {"prefactor_THz": 13.0, "log10_of_the_rate_per_second": {"r²SCAN": 1.4, "HSE06": 1.1, "DD-PBE0": 0.9, "HISS": 0.2, "HSE06, relaxed": 1.1}, "range_in_decades": 1.2}}}]}, {"charge": "0", "start": {"vacant_O_site_in_the_perfect_film": {"its_metals_(and_how_many_O_each_has)": "Ga at 1.84 Å (5 O), Ga at 1.86 Å (4 O), Ga at 2.00 Å (5 O)", "Bader_charge_e": -1.32, "electron's_potential_energy_over_the_mean_at_O_eV": -0.15}, "trapped_electrons": {"of_the_highest_filled_level": "Ga with 3 O has 22% (and gains 0.64 e), Ga with 4 O has 21% (and gains 0.62 e)", "closest_of_those_metals": "Ga–Ga at 2.42 Å, against 3.27 in the perfect film"}}, "search": "14 relaxations at neighbouring places, 15 NEBs and 19 saddles", "ionising": "It can give electrons to the conduction band. In r²SCAN the lowest such way found has its top 1.09 eV over the start. That is only an upper bound, and has no rate, since the band lies well over its true edge at this k-point. That way is lower than any hop that was found at this charge, so in r²SCAN it would probably ionise first.", "hops": [{"hop": "the vacancy moves", "saddles_on_the_way": 1, "film's_change": {"furthest_move": "O by 2.41 Å", "move_over_0.5_Å": "1 O and 1 Ga", "bonds_broken": "2 In–O", "bonds_made": "1 Ga–O and 1 Zn–O"}, "saddle": {"its_unstable_mode_moves_most": "O", "moving_O's_metals": "Ga at 1.83 Å (4 O), Ga at 2.33 Å (5 O), In at 2.51 Å (4 O), In at 2.61 Å (6 O)", "atoms_within_3.5_Å_of_the_moving_O_xyz": "O 0.00 0.00 0.00; Ga -1.78 0.15 0.39; Ga 0.59 -2.14 0.73; In 0.12 2.51 -0.05; O 1.96 -1.58 -0.62; In 2.58 0.23 0.35; O -1.43 0.15 2.21; Zn 0.53 0.23 2.67; Zn 1.01 -1.45 -2.22; O 1.73 -1.22 1.93; O -0.34 -0.47 -3.03; O 2.00 1.40 2.05; O -2.77 1.67 -0.35; O -3.31 -0.85 -0.11", "imaginary_wavenumber_cm⁻¹": 310}, "end": {"trapped_electrons": {"of_the_highest_filled_level": "In with 3 O has 23% (and gains 0.71 e), Ga with 3 O has 16% (and gains 0.48 e)", "closest_of_those_metals": "In–Ga at 2.77 Å, against 3.05 in the perfect film"}, "metals_about_the_emptied_site": "In2Ga"}, "end_over_the_start_eV": {"r²SCAN": 0.04, "HSE06": -0.04, "DD-PBE0": -0.04, "HISS": -0.03, "HSE06, relaxed": -0.04}, "barrier_eV": {"r²SCAN": 1.69, "HSE06": 1.98, "DD-PBE0": 2.23, "HISS": 2.66, "HSE06, relaxed": 1.99}, "barrier's_range_across_methods": {"eV": 0.96, "percent_of_their_mean": 46}, "zero-point_change_eV": -0.1, "rates": {"100 °C": {"prefactor_THz": 1400.0, "log10_of_the_rate_per_second": {"DD-PBE0": -15.0}}, "250 °C": {"prefactor_THz": 980.0, "log10_of_the_rate_per_second": {"DD-PBE0": -6.5}}, "400 °C": {"prefactor_THz": 840.0, "log10_of_the_rate_per_second": {"DD-PBE0": -1.8}}}, "notes": ["At the saddle, in r²SCAN, HSE06, HISS and relaxed HSE06, the highest filled level lies over the conduction edge or within 0.3 eV of it, so in a larger cell the band may take its electrons.", "At the saddle, the program warns of gap_may_close in HSE06."]}]}], "note_on_the_runs": "A run of rough relaxations has up to four, with the time of all and the steps of the longest.", "run_times": ["rough r²SCAN relaxations of a search, in our DFT code, 12 runs (173 atoms): 134 to 701 s each on 4 vCPUs (AMD EPYC, Intel Xeon).", "rough r²SCAN bands, with their saddles and descents, in our DFT code, 65 runs (173 atoms): 166 to 5,204 s each on 4 vCPUs (AMD EPYC, Intel Xeon).", "rough r²SCAN bands, with their saddles and descents, in our DFT code, 10 runs (173 atoms): 18 to 81 s each on one H100.", "rough r²SCAN bands, with their saddles and descents, in our DFT code, 2 runs (173 atoms): 268 to 504 s each on 8 vCPUs (Intel Xeon).", "r²SCAN saddle search and single point, in our DFT code, 4 runs (173 atoms): 209 to 358 s each on 8 vCPUs (AMD EPYC, Intel Xeon).", "single points in HSE06, DD-PBE0, HISS, with the search for lower states, in our DFT code, 7 runs (173 atoms): 41 to 100 s each on one H100.", "HSE06 saddle search and single point, in our DFT code, 4 runs (173 atoms): 30 to 36 s each on one H100.", "r²SCAN relaxation and single point, in our DFT code, 5 runs (173 atoms): 175 to 462 s each on 8 vCPUs (AMD EPYC, Intel Xeon).", "HSE06 relaxation and single point, in our DFT code, 3 runs (173 atoms): 23 to 32 s each on one H100.", "the whole cell's rough r²SCAN force constants, by finite differences, in our DFT code, 5 runs (173 atoms): 6,201 to 10,299 s each on 16 vCPUs (Intel Xeon).", "the whole cell's rough r²SCAN force constants, by finite differences, in our DFT code, 3 runs (173 atoms): 174 to 207 s each on one H100.", "single points in HSE06, DD-PBE0, HISS, with the search for lower states, in our DFT code (173 atoms): 1,096 s on 16 vCPUs (Intel Xeon).", "HSE06 relaxation and single point, in our DFT code (173 atoms): 1,238 s on 16 vCPUs (Intel Xeon).", "single points in r²SCAN, HSE06, DD-PBE0, HISS, with the search for lower states, in our DFT code, 3 runs (173 atoms): 40 to 41 s each on one H100."]}